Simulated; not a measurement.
{"series": "Cu at the grain boundaries of Ir (fcc)", "what_changes": "the boundary", "about": "These values are gathered from the members' own records, and the series may have further members that aren't given here. A pair of members is compared in the methods that have both. The methods disagree on it if two put it in opposite orders, each by more than any stated margin, and it's otherwise too close to tell if one is within that margin. Signs are counted likewise. A percentage is null where the mean size is within the margin. Agreement between methods doesn't show that they're right.", "quantities": [{"quantity": "segregation energy, in eV: the guest's lowest form at the boundary less its lowest in the bulk, so negative where it's bound", "methods_and_checks": ["r²SCAN relaxations, from a learned potential's search, with the other methods as single points on those structures, scaled to their own lattices. They're at 0 K, with one guest in a small periodic cell. In our tests on 14 cases in metals, twice the area moved the lowest segregation energy by 0.04 eV on average (6% of the mean size, and at most 0.20 eV), and the change in the work of separation by 0.05 eV on average (5% of the mean size, and at most 0.39 eV). Harder searches on other potentials found a form over 0.05 eV lower, in the bulk or at the boundary, in none of 40 random cases, and on the faces in 1 of 40. This sort missed its lab check, of segregation energies in metals. Differences between guests' enthalpies in one metal were off by 0.43 eV, or 139% of their measured size. The median of three of our higher-energy boundaries stood for a polycrystal. Ours is the lowest site's energy at 0 K, while a measurement is made hot, and averages over many sites."], "members": [{"member": "Σ3 (111)[1-10] symmetric tilt boundary", "r²SCAN": -0.22, "PBEsol": -0.22, "RPBE": -0.2}, {"member": "Σ11 (113)[1-10] symmetric tilt boundary", "r²SCAN": -0.23, "PBEsol": -0.23, "RPBE": -0.21}, {"member": "Σ3 (112)[1-10] symmetric tilt boundary", "r²SCAN": -0.22, "PBEsol": -0.2, "RPBE": -0.19}, {"member": "Σ9 (221)[1-10] symmetric tilt boundary", "r²SCAN": -0.21, "PBEsol": -0.22, "RPBE": -0.21}, {"member": "Σ5 (001) twist boundary", "r²SCAN": -0.27, "PBEsol": -0.26, "RPBE": -0.3}, {"member": "Σ7 (321)[-111] symmetric tilt boundary", "r²SCAN": -0.16, "PBEsol": -0.15, "RPBE": -0.15}, {"member": "Σ9 (114)[1-10] symmetric tilt boundary", "r²SCAN": -0.46, "PBEsol": -0.49, "RPBE": -0.44}, {"member": "Σ5 (210)[001] symmetric tilt boundary", "r²SCAN": -0.21, "PBEsol": -0.2, "RPBE": -0.18}, {"member": "Σ5 (310)[001] symmetric tilt boundary", "r²SCAN": -0.23, "PBEsol": -0.23, "RPBE": -0.28}], "agreement": {"margin": 0.05, "all methods": {"on_each_member's_sign": {"agree": 9, "disagree": 0}, "on_each_pair's_order": {"agree": 12, "disagree": 0, "too_close_to_tell": 24}}, "PBEsol against r²SCAN": {"on_each_member's_sign": {"agree": 9, "disagree": 0}, "on_each_pair's_order": {"agree": 13, "disagree": 0, "too_close_to_tell": 23}, "mean_difference": 0.00111, "mean_absolute_difference_as_percent_of_the_mean_size": 4.1, "mean_absolute_difference_in_changes_between_members_as_percent_of_their_mean_size": 20.3}, "RPBE against r²SCAN": {"on_each_member's_sign": {"agree": 9, "disagree": 0}, "on_each_pair's_order": {"agree": 13, "disagree": 0, "too_close_to_tell": 23}, "mean_difference": 0.00556, "mean_absolute_difference_as_percent_of_the_mean_size": 9.5, "mean_absolute_difference_in_changes_between_members_as_percent_of_their_mean_size": 38.5}}}, {"quantity": "change in the ideal work of separation, in eV for each guest, when the boundary is parted into two free faces, with the guest in its lowest form on or just under either face", "methods_and_checks": ["r²SCAN relaxations, from a learned potential's search, with the other methods as single points on those structures, scaled to their own lattices. They're at 0 K, with one guest in a small periodic cell. In our tests on 14 cases in metals, twice the area moved the lowest segregation energy by 0.04 eV on average (6% of the mean size, and at most 0.20 eV), and the change in the work of separation by 0.05 eV on average (5% of the mean size, and at most 0.39 eV). Harder searches on other potentials found a form over 0.05 eV lower, in the bulk or at the boundary, in none of 40 random cases, and on the faces in 1 of 40. This sort passed its lab check, of the sign of a guest's effect on cohesion in metals. Most of those measurements are loose, and the size of the change is unchecked."], "members": [{"member": "Σ3 (111)[1-10] symmetric tilt boundary", "r²SCAN": -0.11, "PBEsol": -0.16, "RPBE": -0.17}, {"member": "Σ11 (113)[1-10] symmetric tilt boundary", "r²SCAN": -0.68, "PBEsol": -0.75, "RPBE": -0.72}, {"member": "Σ3 (112)[1-10] symmetric tilt boundary", "r²SCAN": -0.67, "PBEsol": -0.76, "RPBE": -0.72}, {"member": "Σ9 (221)[1-10] symmetric tilt boundary", "r²SCAN": -0.6, "PBEsol": -0.68, "RPBE": -0.6}, {"member": "Σ5 (001) twist boundary", "r²SCAN": -0.49, "PBEsol": -0.53, "RPBE": -0.51}, {"member": "Σ7 (321)[-111] symmetric tilt boundary", "r²SCAN": -1.05, "PBEsol": -1.19, "RPBE": -1.04}, {"member": "Σ9 (114)[1-10] symmetric tilt boundary", "note": "The parted cell's thin grains or its second boundary changed as it relaxed. ", "r²SCAN": -0.43, "PBEsol": -0.47, "RPBE": -0.47}, {"member": "Σ5 (210)[001] symmetric tilt boundary", "note": "So its faces are metastable, and the value of a guest that disturbs them is unsure by up to about 0.5 eV.", "r²SCAN": -1.09, "PBEsol": -1.22, "RPBE": -1.1}, {"member": "Σ5 (310)[001] symmetric tilt boundary", "r²SCAN": -0.96, "PBEsol": -1.07, "RPBE": -0.89}], "agreement": {"margin": 0.05, "all methods": {"on_each_member's_sign": {"agree": 9, "disagree": 0}, "on_each_pair's_order": {"agree": 33, "disagree": 0, "too_close_to_tell": 3}}, "PBEsol against r²SCAN": {"on_each_member's_sign": {"agree": 9, "disagree": 0}, "on_each_pair's_order": {"agree": 34, "disagree": 0, "too_close_to_tell": 2}, "mean_difference": -0.0833, "mean_absolute_difference_as_percent_of_the_mean_size": 12.3, "mean_absolute_difference_in_changes_between_members_as_percent_of_their_mean_size": 11.9}, "RPBE against r²SCAN": {"on_each_member's_sign": {"agree": 9, "disagree": 0}, "on_each_pair's_order": {"agree": 33, "disagree": 0, "too_close_to_tell": 3}, "mean_difference": -0.0156, "mean_absolute_difference_as_percent_of_the_mean_size": 4.9, "mean_absolute_difference_in_changes_between_members_as_percent_of_their_mean_size": 11.9}}}]}